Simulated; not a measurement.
{"series": "Thermal ALD on Ru(10-11) with CH3OH", "what_changes": "the metal's precursor", "about": "These values are gathered from the members' own records, and the series may have further members that aren't given here. A pair of members is compared in the methods that have both. The methods disagree on it if two put it in opposite orders, each by more than any stated margin, and it's otherwise too close to tell if one is within that margin. Signs are counted likewise. A percentage is null where the mean size is within the margin. Agreement between methods doesn't show that they're right.", "quantities": [{"quantity": "the lowest temperature at which the precursor by itself goes on depositing its metal, or a carbide, nitride, oxide or phosphide of it, in K", "methods_and_checks": ["Our own mean-field simulations of thermal ALD on one face of the film, every 25 °C from 50 to 650 °C, with rate constants from plane-wave DFT: rev-vdW-DF2's structures and vibrations, and each functional's single points. Doses are 10 Pa of the precursor for 2 s and 100 Pa of each co-reactant for 10 s. optB88-vdW is close kin to rev-vdW-DF2, and RPBE has no dispersion, which can give a molecule a false barrier to landing. The model has only the film's own surface and buries free carbon only where a quantity says so, so it can miss the decomposition that ends a real window. It assumes that by-products never return, so that an uphill cycle can run, that a dose of Si or B limits itself, and that just one layer of a compound film can react in a cycle, and mixes freely. It also assumes that H and a co-reactant's own species don't crowd the precursor's, though in DFT's layers they do. Many windows rest on that, so a note gives rev-vdW-DF2's value with shared crowding where it differs. Each cycle has its own list of steps, whose choice can change a carbon-bearing precursor's growth hundreds of times, and decide whether there is any. A full layer can jam, since a step's products need their whole size in it, which can give a false lack of growth. Growth can be very sensitive to those sizes: making one residue 7% smaller cut one cycle's a hundredfold, and giving fragments that differ only in H their own sizes, in place of one, moved some onsets by over 200 K, in several functionals alike. Growth counts as the film's where it's near its composition, the precursor doesn't go on depositing with its residues, and no one foreign solid stays favoured, with over one atom a nm² of its foreign elements on the face, through all the doses (in unlimited growth, the precursor's) of the last cycle, or of most of the last ones where they swing. One usually is after some dose, so a real film may be impure. Growth doesn't count as self-limited where a longer dose of the precursor, or of a co-reactant with Al or Zn, was found to raise the deposit steeply, to several layers. All four functionals put every checked deposition from a halide, a carbonyl or RuO4 too far uphill, by about half of its enthalpy's mean size, so a lack of growth, or etching, may be false even where they agree. This model missed our pass mark against published processes (70% of each outcome right, and temperatures within 50 K, better than guessing their median and 75% in order). So did an earlier version, whose cases guided its changes. It ran at its own doses, on flat faces, and is fitted to no case, but wasn't built blind to any. Growth counted, self-limited or not, at any temperature that the paper tried, unless one foreign solid stayed favoured. The figures are rev-vdW-DF2's. Its new cases are too few for a pass. Of 6 processes that grew the metal, it grew it in 3, but all of those are just old cases with one more dose. In 6 that grew an oxide or a nitride, it grew no metal, but nothing else either. For 7 precursors, its temperatures of decomposition were a mean 219 K from the published ones (42% of the absolute temperature; +162 K with its sign), or 120 K (23%; +40 K) if their carbon can become graphite, against 85 K for guessing their median. Many of the published ones are only upper bounds, and one is disputed. On the old cases, which are no test of the changes, it grew the metal in 19 of the 24 that did (RPBE in 4, and rev-vdW-DF2 in 2 if every adsorbate crowds every other), and wrongly in 3 of the 11 that didn't. It was off by 78 K (16%; +58 K) in 18 lowest reported temperatures of growth, against 47 K for guessing, and by 267 K (50%; +255 K) in 8 of decomposition, or 126 K (24%; +37 K) with graphite, against 86 K. Temperatures outside 50 to 650 °C count as those ends, and without graphite 9 of the 15 precursors didn't decompose below 650 °C. Most of the processes that grew the metal burn the ligands of Ru, Rh or Ir, and none confirms the model's growth from a chloride, or of a silicide or an aluminide. The model also missed our pass mark on published processes for Co, Cu, Ni, Pt, W and four nitrides, with no silicide or aluminide among them. They were listed beforehand, but the model was then changed after runs on closely related cycles, and a few weren't calculated. In rev-vdW-DF2 it grew the metal in 13 of 15 that did (7 if every adsorbate crowds every other, and 4 in RPBE), though two of those were only a Cu precursor's own decomposition. The count stayed at 13 until more of nitrogen's steps were added, which made it 14, but that came after these results had been seen, so the gain is no test. It grew the metal in just 2 of 12 more that had been set aside as poorer tests. It grew a conducting nitride in 2 of 10 that did, and only from 450 °C. Of 28 that gave an oxide, another nitride or nothing, it wrongly grew the conductor in 11 (4 with that crowding), and nothing in 14. With O₂ or O₃ as the only co-reactant, all 12 processes of Co, Cu, Ni and W really gave oxides, but it gave the metal in 7. It was off by a mean 122 K (23% of the absolute temperature; +89 K with its sign) in 11 lowest reported temperatures of growth, most of all on the nitrides, against 79 K for guessing their median. In 11 temperatures of decomposition, many only bounds and none on Cu or Ni, it was off by 264 K (51%; +264 K), or 135 K (26%; +84 K) with graphite, against 66 K. Those figures count as 650 °C the 2 that didn't grow below that, and the 7 that didn't decompose (1 with graphite)."], "members": [{"member": "Ru(C2H5)Cp(CO)2", "note": "No temperature can be given in rev-vdW-DF2, r²SCAN+rVV10, optB88-vdW and RPBE. The precursor's carbon has no sink in the model's main runs, so any that stays shuts the face, and limits the growth by assumption. A lack of deposition by the precursor alone, or a window's upper end, is therefore no sign that it's stable. In the other limit, if its carbon can also become graphite with no barrier, which may be too easy, the precursor alone first goes on depositing at 325 °C in rev-vdW-DF2. Only bare C atoms and chains become graphite, so any other fragments can jam the face, and delay that by over 100 K."}, {"member": "Ru(C6H6)(chd)", "note": "No temperature can be given in rev-vdW-DF2, optB88-vdW and RPBE. The precursor's carbon has no sink in the model's main runs, so any that stays shuts the face, and limits the growth by assumption. A lack of deposition by the precursor alone, or a window's upper end, is therefore no sign that it's stable. In the other limit, if its carbon can also become graphite with no barrier, which may be too easy, the precursor alone first goes on depositing at 325 °C in rev-vdW-DF2. Only bare C atoms and chains become graphite, so any other fragments can jam the face, and delay that by over 100 K.", "r²SCAN+rVV10": 348.0}, {"member": "Ru(CH2CHCHCH2)(PhEt)", "note": "No temperature can be given in rev-vdW-DF2, r²SCAN+rVV10, optB88-vdW and RPBE. As the precursor lands, a ligand already lets go of much of its hold on the metal, so its binding includes that, and its first barriers aren't those of the whole molecule. Whether a search finds such a form is partly chance, and can make similar precursors' binding differ by over 2 eV. The precursor's carbon has no sink in the model's main runs, so any that stays shuts the face, and limits the growth by assumption. A lack of deposition by the precursor alone, or a window's upper end, is therefore no sign that it's stable. In the other limit, if its carbon can also become graphite with no barrier, which may be too easy, the precursor alone first goes on depositing at 400 °C in rev-vdW-DF2. Only bare C atoms and chains become graphite, so any other fragments can jam the face, and delay that by over 100 K."}, {"member": "Ru(EtCp)(dmpd)", "note": "No temperature can be given in rev-vdW-DF2, r²SCAN+rVV10, optB88-vdW and RPBE. The precursor's carbon has no sink in the model's main runs, so any that stays shuts the face, and limits the growth by assumption. A lack of deposition by the precursor alone, or a window's upper end, is therefore no sign that it's stable. In the other limit, if its carbon can also become graphite with no barrier, which may be too easy, the precursor alone first goes on depositing at 300 °C in rev-vdW-DF2. Only bare C atoms and chains become graphite, so any other fragments can jam the face, and delay that by over 100 K."}, {"member": "Ru(EtCp)2", "note": "No temperature can be given in rev-vdW-DF2, r²SCAN+rVV10, optB88-vdW and RPBE. The precursor's carbon has no sink in the model's main runs, so any that stays shuts the face, and limits the growth by assumption. A lack of deposition by the precursor alone, or a window's upper end, is therefore no sign that it's stable. In the other limit, if its carbon can also become graphite with no barrier, which may be too easy, the precursor alone first goes on depositing at 325 °C in rev-vdW-DF2. Only bare C atoms and chains become graphite, so any other fragments can jam the face, and delay that by over 100 K."}, {"member": "Ru(Me-amd)2(CO)2", "note": "No temperature can be given in rev-vdW-DF2, r²SCAN+rVV10, optB88-vdW and RPBE. As the precursor lands, a ligand already lets go of much of its hold on the metal, so its binding includes that, and its first barriers aren't those of the whole molecule. Whether a search finds such a form is partly chance, and can make similar precursors' binding differ by over 2 eV. The precursor's carbon has no sink in the model's main runs, so any that stays shuts the face, and limits the growth by assumption. A lack of deposition by the precursor alone, or a window's upper end, is therefore no sign that it's stable. In the other limit, if its carbon can also become graphite with no barrier, which may be too easy, the precursor alone first goes on depositing at 125 °C in rev-vdW-DF2. Only bare C atoms and chains become graphite, so any other fragments can jam the face, and delay that by over 100 K."}, {"member": "Ru(PhEt)(chd)", "note": "No temperature can be given in rev-vdW-DF2, r²SCAN+rVV10, optB88-vdW and RPBE. The precursor's carbon has no sink in the model's main runs, so any that stays shuts the face, and limits the growth by assumption. A lack of deposition by the precursor alone, or a window's upper end, is therefore no sign that it's stable. In the other limit, if its carbon can also become graphite with no barrier, which may be too easy, the precursor alone first goes on depositing at 350 °C in rev-vdW-DF2. Only bare C atoms and chains become graphite, so any other fragments can jam the face, and delay that by over 100 K."}, {"member": "Ru(acac)2(CO)2", "note": "No temperature can be given in rev-vdW-DF2, r²SCAN+rVV10, optB88-vdW and RPBE. As the precursor lands, a ligand already lets go of much of its hold on the metal, so its binding includes that, and its first barriers aren't those of the whole molecule. Whether a search finds such a form is partly chance, and can make similar precursors' binding differ by over 2 eV. The precursor's carbon has no sink in the model's main runs, so any that stays shuts the face, and limits the growth by assumption. A lack of deposition by the precursor alone, or a window's upper end, is therefore no sign that it's stable. In the other limit, if its carbon can also become graphite with no barrier, which may be too easy, the precursor alone first goes on depositing at 150 °C in rev-vdW-DF2. Only bare C atoms and chains become graphite, so any other fragments can jam the face, and delay that by over 100 K."}, {"member": "Ru(acac)3", "note": "No temperature can be given in rev-vdW-DF2, r²SCAN+rVV10, optB88-vdW and RPBE. As the precursor lands, a ligand already lets go of much of its hold on the metal, so its binding includes that, and its first barriers aren't those of the whole molecule. Whether a search finds such a form is partly chance, and can make similar precursors' binding differ by over 2 eV. The precursor's carbon has no sink in the model's main runs, so any that stays shuts the face, and limits the growth by assumption. A lack of deposition by the precursor alone, or a window's upper end, is therefore no sign that it's stable. In the other limit, if its carbon can also become graphite with no barrier, which may be too easy, the precursor alone first goes on depositing at 175 °C in rev-vdW-DF2. Only bare C atoms and chains become graphite, so any other fragments can jam the face, and delay that by over 100 K."}, {"member": "Ru(chd)(CO)3", "note": "Perhaps lower in RPBE. At 500 °C in optB88-vdW the deposit rises in step with the precursor's dose, though the precursor alone deposits almost nothing. That run has only the shared steps, and may crowd the precursor's own O, N or Si differently, so either result may be false. As the precursor lands, a ligand already lets go of much of its hold on the metal, so its binding includes that, and its first barriers aren't those of the whole molecule. Whether a search finds such a form is partly chance, and can make similar precursors' binding differ by over 2 eV. The precursor's carbon has no sink in the model's main runs, so any that stays shuts the face, and limits the growth by assumption. A lack of deposition by the precursor alone, or a window's upper end, is therefore no sign that it's stable. In the other limit, if its carbon can also become graphite with no barrier, which may be too easy, the precursor alone first goes on depositing at 75 °C in rev-vdW-DF2. Only bare C atoms and chains become graphite, so any other fragments can jam the face, and delay that by over 100 K.", "rev-vdW-DF2": 348.0, "r²SCAN+rVV10": 373.0, "optB88-vdW": 348.0, "RPBE": 323.0}, {"member": "Ru(cymene)(chd)", "note": "No temperature can be given in rev-vdW-DF2, r²SCAN+rVV10, optB88-vdW and RPBE. The precursor's carbon has no sink in the model's main runs, so any that stays shuts the face, and limits the growth by assumption. A lack of deposition by the precursor alone, or a window's upper end, is therefore no sign that it's stable. In the other limit, if its carbon can also become graphite with no barrier, which may be too easy, the precursor alone first goes on depositing at 300 °C in rev-vdW-DF2. Only bare C atoms and chains become graphite, so any other fragments can jam the face, and delay that by over 100 K."}, {"member": "Ru(dmbd)(CO)3", "note": "No temperature can be given in rev-vdW-DF2, r²SCAN+rVV10, optB88-vdW and RPBE. As the precursor lands, a ligand already lets go of much of its hold on the metal, so its binding includes that, and its first barriers aren't those of the whole molecule. Whether a search finds such a form is partly chance, and can make similar precursors' binding differ by over 2 eV. The precursor's carbon has no sink in the model's main runs, so any that stays shuts the face, and limits the growth by assumption. A lack of deposition by the precursor alone, or a window's upper end, is therefore no sign that it's stable. In the other limit, if its carbon can also become graphite with no barrier, which may be too easy, the precursor alone first goes on depositing at 275 °C in rev-vdW-DF2. Only bare C atoms and chains become graphite, so any other fragments can jam the face, and delay that by over 100 K."}, {"member": "Ru(dmpd)2", "note": "No temperature can be given in rev-vdW-DF2, r²SCAN+rVV10, optB88-vdW and RPBE. The precursor's carbon has no sink in the model's main runs, so any that stays shuts the face, and limits the growth by assumption. A lack of deposition by the precursor alone, or a window's upper end, is therefore no sign that it's stable. In the other limit, if its carbon can also become graphite with no barrier, which may be too easy, the precursor alone first goes on depositing at 125 °C in rev-vdW-DF2. Only bare C atoms and chains become graphite, so any other fragments can jam the face, and delay that by over 100 K."}, {"member": "Ru(tmm)(CO)3", "note": "No temperature can be given in rev-vdW-DF2, r²SCAN+rVV10, optB88-vdW and RPBE. The precursor's carbon has no sink in the model's main runs, so any that stays shuts the face, and limits the growth by assumption. A lack of deposition by the precursor alone, or a window's upper end, is therefore no sign that it's stable. In the other limit, if its carbon can also become graphite with no barrier, which may be too easy, the precursor alone first goes on depositing at 275 °C in rev-vdW-DF2. Only bare C atoms and chains become graphite, so any other fragments can jam the face, and delay that by over 100 K."}, {"member": "RuCp2", "note": "No temperature can be given in rev-vdW-DF2, r²SCAN+rVV10, optB88-vdW and RPBE. The precursor's carbon has no sink in the model's main runs, so any that stays shuts the face, and limits the growth by assumption. A lack of deposition by the precursor alone, or a window's upper end, is therefore no sign that it's stable. In the other limit, if its carbon can also become graphite with no barrier, which may be too easy, the precursor alone first goes on depositing at 325 °C in rev-vdW-DF2. Only bare C atoms and chains become graphite, so any other fragments can jam the face, and delay that by over 100 K."}, {"member": "RuO4", "note": "None up to 923 K in RPBE. In RPBE it may lie at a temperature above 673 K whose equations couldn't be integrated. RuO3 leaves as fast as its vapour pressure in the model allows at 425 to 650 °C in rev-vdW-DF2; 625 to 650 °C in r²SCAN+rVV10; 450 to 650 °C in optB88-vdW. That rate is an upper bound, and the pressure can be several powers of ten off, so any etching, onset or end of growth there is unsure. In rev-vdW-DF2 at 50 to 425 °C the cycles leave over 1.5 units of adsorbed oxide on each nm². It's crowded by its footprint, a rough rule on which the growth can depend strongly.", "rev-vdW-DF2": 673.0, "r²SCAN+rVV10": 698.0, "optB88-vdW": 673.0}], "agreement": {"margin": 25.0, "all methods but RPBE": {"on_each_member's_sign": {"agree": 2, "disagree": 0}, "on_each_pair's_order": {"agree": 1, "disagree": 0}}, "all methods": {"on_each_member's_sign": {"agree": 2, "disagree": 0}, "on_each_pair's_order": {"agree": 1, "disagree": 0}}, "rev-vdW-DF2 against r²SCAN+rVV10": {"on_each_member's_sign": {"agree": 2, "disagree": 0}, "on_each_pair's_order": {"agree": 1, "disagree": 0}, "mean_difference": -25.0, "mean_absolute_difference_as_percent_of_the_mean_size": 4.7, "mean_absolute_difference_in_changes_between_members_as_percent_of_their_mean_size": 0.0}, "optB88-vdW against r²SCAN+rVV10": {"on_each_member's_sign": {"agree": 2, "disagree": 0}, "on_each_pair's_order": {"agree": 1, "disagree": 0}, "mean_difference": -25.0, "mean_absolute_difference_as_percent_of_the_mean_size": 4.7, "mean_absolute_difference_in_changes_between_members_as_percent_of_their_mean_size": 0.0}}}, {"quantity": "the lowest temperature at which one dose of the precursor by itself leaves a C atom a nm² in broken ligands, in K", "methods_and_checks": ["Our own mean-field simulations of thermal ALD on one face of the film, every 25 °C from 50 to 650 °C, with rate constants from plane-wave DFT: rev-vdW-DF2's structures and vibrations, and each functional's single points. Doses are 10 Pa of the precursor for 2 s and 100 Pa of each co-reactant for 10 s. optB88-vdW is close kin to rev-vdW-DF2, and RPBE has no dispersion, which can give a molecule a false barrier to landing. The model has only the film's own surface and buries free carbon only where a quantity says so, so it can miss the decomposition that ends a real window. It assumes that by-products never return, so that an uphill cycle can run, that a dose of Si or B limits itself, and that just one layer of a compound film can react in a cycle, and mixes freely. It also assumes that H and a co-reactant's own species don't crowd the precursor's, though in DFT's layers they do. Many windows rest on that, so a note gives rev-vdW-DF2's value with shared crowding where it differs. Each cycle has its own list of steps, whose choice can change a carbon-bearing precursor's growth hundreds of times, and decide whether there is any. A full layer can jam, since a step's products need their whole size in it, which can give a false lack of growth. Growth can be very sensitive to those sizes: making one residue 7% smaller cut one cycle's a hundredfold, and giving fragments that differ only in H their own sizes, in place of one, moved some onsets by over 200 K, in several functionals alike. Growth counts as the film's where it's near its composition, the precursor doesn't go on depositing with its residues, and no one foreign solid stays favoured, with over one atom a nm² of its foreign elements on the face, through all the doses (in unlimited growth, the precursor's) of the last cycle, or of most of the last ones where they swing. One usually is after some dose, so a real film may be impure. Growth doesn't count as self-limited where a longer dose of the precursor, or of a co-reactant with Al or Zn, was found to raise the deposit steeply, to several layers. All four functionals put every checked deposition from a halide, a carbonyl or RuO4 too far uphill, by about half of its enthalpy's mean size, so a lack of growth, or etching, may be false even where they agree. This model missed our pass mark against published processes (70% of each outcome right, and temperatures within 50 K, better than guessing their median and 75% in order). So did an earlier version, whose cases guided its changes. It ran at its own doses, on flat faces, and is fitted to no case, but wasn't built blind to any. Growth counted, self-limited or not, at any temperature that the paper tried, unless one foreign solid stayed favoured. The figures are rev-vdW-DF2's. Its new cases are too few for a pass. Of 6 processes that grew the metal, it grew it in 3, but all of those are just old cases with one more dose. In 6 that grew an oxide or a nitride, it grew no metal, but nothing else either. For 7 precursors, its temperatures of decomposition were a mean 219 K from the published ones (42% of the absolute temperature; +162 K with its sign), or 120 K (23%; +40 K) if their carbon can become graphite, against 85 K for guessing their median. Many of the published ones are only upper bounds, and one is disputed. On the old cases, which are no test of the changes, it grew the metal in 19 of the 24 that did (RPBE in 4, and rev-vdW-DF2 in 2 if every adsorbate crowds every other), and wrongly in 3 of the 11 that didn't. It was off by 78 K (16%; +58 K) in 18 lowest reported temperatures of growth, against 47 K for guessing, and by 267 K (50%; +255 K) in 8 of decomposition, or 126 K (24%; +37 K) with graphite, against 86 K. Temperatures outside 50 to 650 °C count as those ends, and without graphite 9 of the 15 precursors didn't decompose below 650 °C. Most of the processes that grew the metal burn the ligands of Ru, Rh or Ir, and none confirms the model's growth from a chloride, or of a silicide or an aluminide. The model also missed our pass mark on published processes for Co, Cu, Ni, Pt, W and four nitrides, with no silicide or aluminide among them. They were listed beforehand, but the model was then changed after runs on closely related cycles, and a few weren't calculated. In rev-vdW-DF2 it grew the metal in 13 of 15 that did (7 if every adsorbate crowds every other, and 4 in RPBE), though two of those were only a Cu precursor's own decomposition. The count stayed at 13 until more of nitrogen's steps were added, which made it 14, but that came after these results had been seen, so the gain is no test. It grew the metal in just 2 of 12 more that had been set aside as poorer tests. It grew a conducting nitride in 2 of 10 that did, and only from 450 °C. Of 28 that gave an oxide, another nitride or nothing, it wrongly grew the conductor in 11 (4 with that crowding), and nothing in 14. With O₂ or O₃ as the only co-reactant, all 12 processes of Co, Cu, Ni and W really gave oxides, but it gave the metal in 7. It was off by a mean 122 K (23% of the absolute temperature; +89 K with its sign) in 11 lowest reported temperatures of growth, most of all on the nitrides, against 79 K for guessing their median. In 11 temperatures of decomposition, many only bounds and none on Cu or Ni, it was off by 264 K (51%; +264 K), or 135 K (26%; +84 K) with graphite, against 66 K. Those figures count as 650 °C the 2 that didn't grow below that, and the 7 that didn't decompose (1 with graphite)."], "members": [{"member": "Ru(C2H5)Cp(CO)2", "note": "Perhaps lower in rev-vdW-DF2, r²SCAN+rVV10, optB88-vdW and RPBE. The precursor's carbon has no sink in the model's main runs, so any that stays shuts the face, and limits the growth by assumption. A lack of deposition by the precursor alone, or a window's upper end, is therefore no sign that it's stable. In the other limit, if its carbon can also become graphite with no barrier, which may be too easy, the precursor alone first goes on depositing at 325 °C in rev-vdW-DF2. Only bare C atoms and chains become graphite, so any other fragments can jam the face, and delay that by over 100 K.", "rev-vdW-DF2": 323.0, "r²SCAN+rVV10": 323.0, "optB88-vdW": 323.0, "RPBE": 323.0}, {"member": "Ru(C6H6)(chd)", "note": "None up to 923 K in RPBE. Perhaps lower in rev-vdW-DF2, r²SCAN+rVV10 and optB88-vdW. The precursor's carbon has no sink in the model's main runs, so any that stays shuts the face, and limits the growth by assumption. A lack of deposition by the precursor alone, or a window's upper end, is therefore no sign that it's stable. In the other limit, if its carbon can also become graphite with no barrier, which may be too easy, the precursor alone first goes on depositing at 325 °C in rev-vdW-DF2. Only bare C atoms and chains become graphite, so any other fragments can jam the face, and delay that by over 100 K.", "rev-vdW-DF2": 323.0, "r²SCAN+rVV10": 323.0, "optB88-vdW": 323.0}, {"member": "Ru(CH2CHCHCH2)(PhEt)", "note": "Perhaps lower in rev-vdW-DF2, r²SCAN+rVV10, optB88-vdW and RPBE. As the precursor lands, a ligand already lets go of much of its hold on the metal, so its binding includes that, and its first barriers aren't those of the whole molecule. Whether a search finds such a form is partly chance, and can make similar precursors' binding differ by over 2 eV. The precursor's carbon has no sink in the model's main runs, so any that stays shuts the face, and limits the growth by assumption. A lack of deposition by the precursor alone, or a window's upper end, is therefore no sign that it's stable. In the other limit, if its carbon can also become graphite with no barrier, which may be too easy, the precursor alone first goes on depositing at 400 °C in rev-vdW-DF2. Only bare C atoms and chains become graphite, so any other fragments can jam the face, and delay that by over 100 K.", "rev-vdW-DF2": 323.0, "r²SCAN+rVV10": 323.0, "optB88-vdW": 323.0, "RPBE": 323.0}, {"member": "Ru(EtCp)(dmpd)", "note": "None up to 923 K in RPBE. Perhaps lower in rev-vdW-DF2, r²SCAN+rVV10 and optB88-vdW. The precursor's carbon has no sink in the model's main runs, so any that stays shuts the face, and limits the growth by assumption. A lack of deposition by the precursor alone, or a window's upper end, is therefore no sign that it's stable. In the other limit, if its carbon can also become graphite with no barrier, which may be too easy, the precursor alone first goes on depositing at 300 °C in rev-vdW-DF2. Only bare C atoms and chains become graphite, so any other fragments can jam the face, and delay that by over 100 K.", "rev-vdW-DF2": 323.0, "r²SCAN+rVV10": 323.0, "optB88-vdW": 323.0}, {"member": "Ru(EtCp)2", "note": "None up to 923 K in RPBE. Perhaps lower in rev-vdW-DF2, r²SCAN+rVV10 and optB88-vdW. The precursor's carbon has no sink in the model's main runs, so any that stays shuts the face, and limits the growth by assumption. A lack of deposition by the precursor alone, or a window's upper end, is therefore no sign that it's stable. In the other limit, if its carbon can also become graphite with no barrier, which may be too easy, the precursor alone first goes on depositing at 325 °C in rev-vdW-DF2. Only bare C atoms and chains become graphite, so any other fragments can jam the face, and delay that by over 100 K.", "rev-vdW-DF2": 323.0, "r²SCAN+rVV10": 323.0, "optB88-vdW": 323.0}, {"member": "Ru(Me-amd)2(CO)2", "note": "Perhaps lower in rev-vdW-DF2, r²SCAN+rVV10, optB88-vdW and RPBE. As the precursor lands, a ligand already lets go of much of its hold on the metal, so its binding includes that, and its first barriers aren't those of the whole molecule. Whether a search finds such a form is partly chance, and can make similar precursors' binding differ by over 2 eV. The precursor's carbon has no sink in the model's main runs, so any that stays shuts the face, and limits the growth by assumption. A lack of deposition by the precursor alone, or a window's upper end, is therefore no sign that it's stable. In the other limit, if its carbon can also become graphite with no barrier, which may be too easy, the precursor alone first goes on depositing at 125 °C in rev-vdW-DF2. Only bare C atoms and chains become graphite, so any other fragments can jam the face, and delay that by over 100 K.", "rev-vdW-DF2": 323.0, "r²SCAN+rVV10": 323.0, "optB88-vdW": 323.0, "RPBE": 323.0}, {"member": "Ru(PhEt)(chd)", "note": "None up to 923 K in RPBE. Perhaps lower in rev-vdW-DF2, r²SCAN+rVV10 and optB88-vdW. The precursor's carbon has no sink in the model's main runs, so any that stays shuts the face, and limits the growth by assumption. A lack of deposition by the precursor alone, or a window's upper end, is therefore no sign that it's stable. In the other limit, if its carbon can also become graphite with no barrier, which may be too easy, the precursor alone first goes on depositing at 350 °C in rev-vdW-DF2. Only bare C atoms and chains become graphite, so any other fragments can jam the face, and delay that by over 100 K.", "rev-vdW-DF2": 323.0, "r²SCAN+rVV10": 323.0, "optB88-vdW": 323.0}, {"member": "Ru(acac)2(CO)2", "note": "Perhaps lower in rev-vdW-DF2, r²SCAN+rVV10, optB88-vdW and RPBE. As the precursor lands, a ligand already lets go of much of its hold on the metal, so its binding includes that, and its first barriers aren't those of the whole molecule. Whether a search finds such a form is partly chance, and can make similar precursors' binding differ by over 2 eV. The precursor's carbon has no sink in the model's main runs, so any that stays shuts the face, and limits the growth by assumption. A lack of deposition by the precursor alone, or a window's upper end, is therefore no sign that it's stable. In the other limit, if its carbon can also become graphite with no barrier, which may be too easy, the precursor alone first goes on depositing at 150 °C in rev-vdW-DF2. Only bare C atoms and chains become graphite, so any other fragments can jam the face, and delay that by over 100 K.", "rev-vdW-DF2": 323.0, "r²SCAN+rVV10": 323.0, "optB88-vdW": 323.0, "RPBE": 323.0}, {"member": "Ru(acac)3", "note": "Perhaps lower in rev-vdW-DF2, r²SCAN+rVV10, optB88-vdW and RPBE. As the precursor lands, a ligand already lets go of much of its hold on the metal, so its binding includes that, and its first barriers aren't those of the whole molecule. Whether a search finds such a form is partly chance, and can make similar precursors' binding differ by over 2 eV. The precursor's carbon has no sink in the model's main runs, so any that stays shuts the face, and limits the growth by assumption. A lack of deposition by the precursor alone, or a window's upper end, is therefore no sign that it's stable. In the other limit, if its carbon can also become graphite with no barrier, which may be too easy, the precursor alone first goes on depositing at 175 °C in rev-vdW-DF2. Only bare C atoms and chains become graphite, so any other fragments can jam the face, and delay that by over 100 K.", "rev-vdW-DF2": 323.0, "r²SCAN+rVV10": 323.0, "optB88-vdW": 323.0, "RPBE": 323.0}, {"member": "Ru(chd)(CO)3", "note": "At 500 °C in optB88-vdW the deposit rises in step with the precursor's dose, though the precursor alone deposits almost nothing. That run has only the shared steps, and may crowd the precursor's own O, N or Si differently, so either result may be false. As the precursor lands, a ligand already lets go of much of its hold on the metal, so its binding includes that, and its first barriers aren't those of the whole molecule. Whether a search finds such a form is partly chance, and can make similar precursors' binding differ by over 2 eV. The precursor's carbon has no sink in the model's main runs, so any that stays shuts the face, and limits the growth by assumption. A lack of deposition by the precursor alone, or a window's upper end, is therefore no sign that it's stable. In the other limit, if its carbon can also become graphite with no barrier, which may be too easy, the precursor alone first goes on depositing at 75 °C in rev-vdW-DF2. Only bare C atoms and chains become graphite, so any other fragments can jam the face, and delay that by over 100 K.", "rev-vdW-DF2": 598.0, "r²SCAN+rVV10": 623.0, "optB88-vdW": 623.0, "RPBE": 548.0}, {"member": "Ru(cymene)(chd)", "note": "None up to 923 K in RPBE. Perhaps lower in rev-vdW-DF2, r²SCAN+rVV10 and optB88-vdW. The precursor's carbon has no sink in the model's main runs, so any that stays shuts the face, and limits the growth by assumption. A lack of deposition by the precursor alone, or a window's upper end, is therefore no sign that it's stable. In the other limit, if its carbon can also become graphite with no barrier, which may be too easy, the precursor alone first goes on depositing at 300 °C in rev-vdW-DF2. Only bare C atoms and chains become graphite, so any other fragments can jam the face, and delay that by over 100 K.", "rev-vdW-DF2": 323.0, "r²SCAN+rVV10": 323.0, "optB88-vdW": 323.0}, {"member": "Ru(dmbd)(CO)3", "note": "Perhaps lower in rev-vdW-DF2, r²SCAN+rVV10, optB88-vdW and RPBE. As the precursor lands, a ligand already lets go of much of its hold on the metal, so its binding includes that, and its first barriers aren't those of the whole molecule. Whether a search finds such a form is partly chance, and can make similar precursors' binding differ by over 2 eV. The precursor's carbon has no sink in the model's main runs, so any that stays shuts the face, and limits the growth by assumption. A lack of deposition by the precursor alone, or a window's upper end, is therefore no sign that it's stable. In the other limit, if its carbon can also become graphite with no barrier, which may be too easy, the precursor alone first goes on depositing at 275 °C in rev-vdW-DF2. Only bare C atoms and chains become graphite, so any other fragments can jam the face, and delay that by over 100 K.", "rev-vdW-DF2": 323.0, "r²SCAN+rVV10": 323.0, "optB88-vdW": 323.0, "RPBE": 323.0}, {"member": "Ru(dmpd)2", "note": "None up to 923 K in RPBE. Perhaps lower in rev-vdW-DF2, r²SCAN+rVV10 and optB88-vdW. The precursor's carbon has no sink in the model's main runs, so any that stays shuts the face, and limits the growth by assumption. A lack of deposition by the precursor alone, or a window's upper end, is therefore no sign that it's stable. In the other limit, if its carbon can also become graphite with no barrier, which may be too easy, the precursor alone first goes on depositing at 125 °C in rev-vdW-DF2. Only bare C atoms and chains become graphite, so any other fragments can jam the face, and delay that by over 100 K.", "rev-vdW-DF2": 323.0, "r²SCAN+rVV10": 323.0, "optB88-vdW": 323.0}, {"member": "Ru(tmm)(CO)3", "note": "Perhaps lower in rev-vdW-DF2, r²SCAN+rVV10, optB88-vdW and RPBE. The precursor's carbon has no sink in the model's main runs, so any that stays shuts the face, and limits the growth by assumption. A lack of deposition by the precursor alone, or a window's upper end, is therefore no sign that it's stable. In the other limit, if its carbon can also become graphite with no barrier, which may be too easy, the precursor alone first goes on depositing at 275 °C in rev-vdW-DF2. Only bare C atoms and chains become graphite, so any other fragments can jam the face, and delay that by over 100 K.", "rev-vdW-DF2": 323.0, "r²SCAN+rVV10": 323.0, "optB88-vdW": 323.0, "RPBE": 323.0}, {"member": "RuCp2", "note": "None up to 923 K in RPBE. Perhaps lower in rev-vdW-DF2, r²SCAN+rVV10 and optB88-vdW. The precursor's carbon has no sink in the model's main runs, so any that stays shuts the face, and limits the growth by assumption. A lack of deposition by the precursor alone, or a window's upper end, is therefore no sign that it's stable. In the other limit, if its carbon can also become graphite with no barrier, which may be too easy, the precursor alone first goes on depositing at 325 °C in rev-vdW-DF2. Only bare C atoms and chains become graphite, so any other fragments can jam the face, and delay that by over 100 K.", "rev-vdW-DF2": 323.0, "r²SCAN+rVV10": 323.0, "optB88-vdW": 323.0}], "agreement": {"margin": 25.0, "all methods but RPBE": {"on_each_member's_sign": {"agree": 15, "disagree": 0}, "on_each_pair's_order": {"agree": 14, "disagree": 0, "too_close_to_tell": 91}}, "all methods": {"on_each_member's_sign": {"agree": 15, "disagree": 0}, "on_each_pair's_order": {"agree": 14, "disagree": 0, "too_close_to_tell": 91}}, "r²SCAN+rVV10 against rev-vdW-DF2": {"on_each_member's_sign": {"agree": 15, "disagree": 0}, "on_each_pair's_order": {"agree": 14, "disagree": 0, "too_close_to_tell": 91}, "mean_difference": 1.67, "mean_absolute_difference_as_percent_of_the_mean_size": 0.5, "mean_absolute_difference_in_changes_between_members_as_percent_of_their_mean_size": 9.1}, "optB88-vdW against rev-vdW-DF2": {"on_each_member's_sign": {"agree": 15, "disagree": 0}, "on_each_pair's_order": {"agree": 14, "disagree": 0, "too_close_to_tell": 91}, "mean_difference": 1.67, "mean_absolute_difference_as_percent_of_the_mean_size": 0.5, "mean_absolute_difference_in_changes_between_members_as_percent_of_their_mean_size": 9.1}, "RPBE against rev-vdW-DF2": {"on_each_member's_sign": {"agree": 8, "disagree": 0}, "on_each_pair's_order": {"agree": 7, "disagree": 0, "too_close_to_tell": 21}, "mean_difference": -6.25, "mean_absolute_difference_as_percent_of_the_mean_size": 1.7, "mean_absolute_difference_in_changes_between_members_as_percent_of_their_mean_size": 18.2}}}, {"quantity": "the lowest temperature at which the precursor by itself goes on depositing if its carbon can also become graphite with no barrier, in K", "methods_and_checks": ["Our own mean-field simulations of thermal ALD on one face of the film, every 25 °C from 50 to 650 °C, with rate constants from plane-wave DFT: rev-vdW-DF2's structures and vibrations, and each functional's single points. Doses are 10 Pa of the precursor for 2 s and 100 Pa of each co-reactant for 10 s. optB88-vdW is close kin to rev-vdW-DF2, and RPBE has no dispersion, which can give a molecule a false barrier to landing. The model has only the film's own surface and buries free carbon only where a quantity says so, so it can miss the decomposition that ends a real window. It assumes that by-products never return, so that an uphill cycle can run, that a dose of Si or B limits itself, and that just one layer of a compound film can react in a cycle, and mixes freely. It also assumes that H and a co-reactant's own species don't crowd the precursor's, though in DFT's layers they do. Many windows rest on that, so a note gives rev-vdW-DF2's value with shared crowding where it differs. Each cycle has its own list of steps, whose choice can change a carbon-bearing precursor's growth hundreds of times, and decide whether there is any. A full layer can jam, since a step's products need their whole size in it, which can give a false lack of growth. Growth can be very sensitive to those sizes: making one residue 7% smaller cut one cycle's a hundredfold, and giving fragments that differ only in H their own sizes, in place of one, moved some onsets by over 200 K, in several functionals alike. Growth counts as the film's where it's near its composition, the precursor doesn't go on depositing with its residues, and no one foreign solid stays favoured, with over one atom a nm² of its foreign elements on the face, through all the doses (in unlimited growth, the precursor's) of the last cycle, or of most of the last ones where they swing. One usually is after some dose, so a real film may be impure. Growth doesn't count as self-limited where a longer dose of the precursor, or of a co-reactant with Al or Zn, was found to raise the deposit steeply, to several layers. All four functionals put every checked deposition from a halide, a carbonyl or RuO4 too far uphill, by about half of its enthalpy's mean size, so a lack of growth, or etching, may be false even where they agree. This model missed our pass mark against published processes (70% of each outcome right, and temperatures within 50 K, better than guessing their median and 75% in order). So did an earlier version, whose cases guided its changes. It ran at its own doses, on flat faces, and is fitted to no case, but wasn't built blind to any. Growth counted, self-limited or not, at any temperature that the paper tried, unless one foreign solid stayed favoured. The figures are rev-vdW-DF2's. Its new cases are too few for a pass. Of 6 processes that grew the metal, it grew it in 3, but all of those are just old cases with one more dose. In 6 that grew an oxide or a nitride, it grew no metal, but nothing else either. For 7 precursors, its temperatures of decomposition were a mean 219 K from the published ones (42% of the absolute temperature; +162 K with its sign), or 120 K (23%; +40 K) if their carbon can become graphite, against 85 K for guessing their median. Many of the published ones are only upper bounds, and one is disputed. On the old cases, which are no test of the changes, it grew the metal in 19 of the 24 that did (RPBE in 4, and rev-vdW-DF2 in 2 if every adsorbate crowds every other), and wrongly in 3 of the 11 that didn't. It was off by 78 K (16%; +58 K) in 18 lowest reported temperatures of growth, against 47 K for guessing, and by 267 K (50%; +255 K) in 8 of decomposition, or 126 K (24%; +37 K) with graphite, against 86 K. Temperatures outside 50 to 650 °C count as those ends, and without graphite 9 of the 15 precursors didn't decompose below 650 °C. Most of the processes that grew the metal burn the ligands of Ru, Rh or Ir, and none confirms the model's growth from a chloride, or of a silicide or an aluminide. The model also missed our pass mark on published processes for Co, Cu, Ni, Pt, W and four nitrides, with no silicide or aluminide among them. They were listed beforehand, but the model was then changed after runs on closely related cycles, and a few weren't calculated. In rev-vdW-DF2 it grew the metal in 13 of 15 that did (7 if every adsorbate crowds every other, and 4 in RPBE), though two of those were only a Cu precursor's own decomposition. The count stayed at 13 until more of nitrogen's steps were added, which made it 14, but that came after these results had been seen, so the gain is no test. It grew the metal in just 2 of 12 more that had been set aside as poorer tests. It grew a conducting nitride in 2 of 10 that did, and only from 450 °C. Of 28 that gave an oxide, another nitride or nothing, it wrongly grew the conductor in 11 (4 with that crowding), and nothing in 14. With O₂ or O₃ as the only co-reactant, all 12 processes of Co, Cu, Ni and W really gave oxides, but it gave the metal in 7. It was off by a mean 122 K (23% of the absolute temperature; +89 K with its sign) in 11 lowest reported temperatures of growth, most of all on the nitrides, against 79 K for guessing their median. In 11 temperatures of decomposition, many only bounds and none on Cu or Ni, it was off by 264 K (51%; +264 K), or 135 K (26%; +84 K) with graphite, against 66 K. Those figures count as 650 °C the 2 that didn't grow below that, and the 7 that didn't decompose (1 with graphite)."], "members": [{"member": "Ru(C2H5)Cp(CO)2", "note": "No temperature can be given in RPBE. The precursor's carbon has no sink in the model's main runs, so any that stays shuts the face, and limits the growth by assumption. A lack of deposition by the precursor alone, or a window's upper end, is therefore no sign that it's stable. In the other limit, if its carbon can also become graphite with no barrier, which may be too easy, the precursor alone first goes on depositing at 325 °C in rev-vdW-DF2. Only bare C atoms and chains become graphite, so any other fragments can jam the face, and delay that by over 100 K.", "rev-vdW-DF2": 598.0, "r²SCAN+rVV10": 623.0, "optB88-vdW": 598.0}, {"member": "Ru(C6H6)(chd)", "note": "No temperature can be given in RPBE. The precursor's carbon has no sink in the model's main runs, so any that stays shuts the face, and limits the growth by assumption. A lack of deposition by the precursor alone, or a window's upper end, is therefore no sign that it's stable. In the other limit, if its carbon can also become graphite with no barrier, which may be too easy, the precursor alone first goes on depositing at 325 °C in rev-vdW-DF2. Only bare C atoms and chains become graphite, so any other fragments can jam the face, and delay that by over 100 K.", "rev-vdW-DF2": 598.0, "r²SCAN+rVV10": 348.0}, {"member": "Ru(CH2CHCHCH2)(PhEt)", "note": "With shared crowding, 623 K. As the precursor lands, a ligand already lets go of much of its hold on the metal, so its binding includes that, and its first barriers aren't those of the whole molecule. Whether a search finds such a form is partly chance, and can make similar precursors' binding differ by over 2 eV. The precursor's carbon has no sink in the model's main runs, so any that stays shuts the face, and limits the growth by assumption. A lack of deposition by the precursor alone, or a window's upper end, is therefore no sign that it's stable. In the other limit, if its carbon can also become graphite with no barrier, which may be too easy, the precursor alone first goes on depositing at 400 °C in rev-vdW-DF2. Only bare C atoms and chains become graphite, so any other fragments can jam the face, and delay that by over 100 K.", "rev-vdW-DF2": 673.0, "r²SCAN+rVV10": 723.0, "optB88-vdW": 598.0, "RPBE": 498.0}, {"member": "Ru(EtCp)(dmpd)", "note": "No temperature can be given in RPBE. The precursor's carbon has no sink in the model's main runs, so any that stays shuts the face, and limits the growth by assumption. A lack of deposition by the precursor alone, or a window's upper end, is therefore no sign that it's stable. In the other limit, if its carbon can also become graphite with no barrier, which may be too easy, the precursor alone first goes on depositing at 300 °C in rev-vdW-DF2. Only bare C atoms and chains become graphite, so any other fragments can jam the face, and delay that by over 100 K.", "r²SCAN+rVV10": 623.0}, {"member": "Ru(EtCp)2", "note": "No temperature can be given in RPBE. The precursor's carbon has no sink in the model's main runs, so any that stays shuts the face, and limits the growth by assumption. A lack of deposition by the precursor alone, or a window's upper end, is therefore no sign that it's stable. In the other limit, if its carbon can also become graphite with no barrier, which may be too easy, the precursor alone first goes on depositing at 325 °C in rev-vdW-DF2. Only bare C atoms and chains become graphite, so any other fragments can jam the face, and delay that by over 100 K.", "rev-vdW-DF2": 598.0, "r²SCAN+rVV10": 623.0}, {"member": "Ru(Me-amd)2(CO)2", "note": "No temperature can be given in RPBE. With shared crowding, 423 K. As the precursor lands, a ligand already lets go of much of its hold on the metal, so its binding includes that, and its first barriers aren't those of the whole molecule. Whether a search finds such a form is partly chance, and can make similar precursors' binding differ by over 2 eV. The precursor's carbon has no sink in the model's main runs, so any that stays shuts the face, and limits the growth by assumption. A lack of deposition by the precursor alone, or a window's upper end, is therefore no sign that it's stable. In the other limit, if its carbon can also become graphite with no barrier, which may be too easy, the precursor alone first goes on depositing at 125 °C in rev-vdW-DF2. Only bare C atoms and chains become graphite, so any other fragments can jam the face, and delay that by over 100 K.", "rev-vdW-DF2": 398.0, "r²SCAN+rVV10": 448.0, "optB88-vdW": 398.0}, {"member": "Ru(PhEt)(chd)", "note": "No temperature can be given in RPBE. With shared crowding, 598 K. The precursor's carbon has no sink in the model's main runs, so any that stays shuts the face, and limits the growth by assumption. A lack of deposition by the precursor alone, or a window's upper end, is therefore no sign that it's stable. In the other limit, if its carbon can also become graphite with no barrier, which may be too easy, the precursor alone first goes on depositing at 350 °C in rev-vdW-DF2. Only bare C atoms and chains become graphite, so any other fragments can jam the face, and delay that by over 100 K.", "rev-vdW-DF2": 623.0, "r²SCAN+rVV10": 673.0}, {"member": "Ru(acac)2(CO)2", "note": "No temperature can be given in RPBE. With shared crowding, 398 K. As the precursor lands, a ligand already lets go of much of its hold on the metal, so its binding includes that, and its first barriers aren't those of the whole molecule. Whether a search finds such a form is partly chance, and can make similar precursors' binding differ by over 2 eV. The precursor's carbon has no sink in the model's main runs, so any that stays shuts the face, and limits the growth by assumption. A lack of deposition by the precursor alone, or a window's upper end, is therefore no sign that it's stable. In the other limit, if its carbon can also become graphite with no barrier, which may be too easy, the precursor alone first goes on depositing at 150 °C in rev-vdW-DF2. Only bare C atoms and chains become graphite, so any other fragments can jam the face, and delay that by over 100 K.", "rev-vdW-DF2": 423.0, "r²SCAN+rVV10": 448.0, "optB88-vdW": 423.0}, {"member": "Ru(acac)3", "note": "No temperature can be given in RPBE. As the precursor lands, a ligand already lets go of much of its hold on the metal, so its binding includes that, and its first barriers aren't those of the whole molecule. Whether a search finds such a form is partly chance, and can make similar precursors' binding differ by over 2 eV. The precursor's carbon has no sink in the model's main runs, so any that stays shuts the face, and limits the growth by assumption. A lack of deposition by the precursor alone, or a window's upper end, is therefore no sign that it's stable. In the other limit, if its carbon can also become graphite with no barrier, which may be too easy, the precursor alone first goes on depositing at 175 °C in rev-vdW-DF2. Only bare C atoms and chains become graphite, so any other fragments can jam the face, and delay that by over 100 K.", "rev-vdW-DF2": 448.0, "r²SCAN+rVV10": 473.0, "optB88-vdW": 448.0}, {"member": "Ru(chd)(CO)3", "note": "Perhaps lower in RPBE. At 500 °C in optB88-vdW the deposit rises in step with the precursor's dose, though the precursor alone deposits almost nothing. That run has only the shared steps, and may crowd the precursor's own O, N or Si differently, so either result may be false. As the precursor lands, a ligand already lets go of much of its hold on the metal, so its binding includes that, and its first barriers aren't those of the whole molecule. Whether a search finds such a form is partly chance, and can make similar precursors' binding differ by over 2 eV. The precursor's carbon has no sink in the model's main runs, so any that stays shuts the face, and limits the growth by assumption. A lack of deposition by the precursor alone, or a window's upper end, is therefore no sign that it's stable. In the other limit, if its carbon can also become graphite with no barrier, which may be too easy, the precursor alone first goes on depositing at 75 °C in rev-vdW-DF2. Only bare C atoms and chains become graphite, so any other fragments can jam the face, and delay that by over 100 K.", "rev-vdW-DF2": 348.0, "r²SCAN+rVV10": 373.0, "optB88-vdW": 348.0, "RPBE": 323.0}, {"member": "Ru(cymene)(chd)", "note": "No temperature can be given in RPBE. The precursor's carbon has no sink in the model's main runs, so any that stays shuts the face, and limits the growth by assumption. A lack of deposition by the precursor alone, or a window's upper end, is therefore no sign that it's stable. In the other limit, if its carbon can also become graphite with no barrier, which may be too easy, the precursor alone first goes on depositing at 300 °C in rev-vdW-DF2. Only bare C atoms and chains become graphite, so any other fragments can jam the face, and delay that by over 100 K.", "r²SCAN+rVV10": 623.0}, {"member": "Ru(dmbd)(CO)3", "note": "As the precursor lands, a ligand already lets go of much of its hold on the metal, so its binding includes that, and its first barriers aren't those of the whole molecule. Whether a search finds such a form is partly chance, and can make similar precursors' binding differ by over 2 eV. The precursor's carbon has no sink in the model's main runs, so any that stays shuts the face, and limits the growth by assumption. A lack of deposition by the precursor alone, or a window's upper end, is therefore no sign that it's stable. In the other limit, if its carbon can also become graphite with no barrier, which may be too easy, the precursor alone first goes on depositing at 275 °C in rev-vdW-DF2. Only bare C atoms and chains become graphite, so any other fragments can jam the face, and delay that by over 100 K.", "rev-vdW-DF2": 548.0, "r²SCAN+rVV10": 548.0, "RPBE": 473.0}, {"member": "Ru(dmpd)2", "note": "No temperature can be given in RPBE. With shared crowding, 448 K. The precursor's carbon has no sink in the model's main runs, so any that stays shuts the face, and limits the growth by assumption. A lack of deposition by the precursor alone, or a window's upper end, is therefore no sign that it's stable. In the other limit, if its carbon can also become graphite with no barrier, which may be too easy, the precursor alone first goes on depositing at 125 °C in rev-vdW-DF2. Only bare C atoms and chains become graphite, so any other fragments can jam the face, and delay that by over 100 K.", "rev-vdW-DF2": 398.0, "r²SCAN+rVV10": 423.0, "optB88-vdW": 423.0}, {"member": "Ru(tmm)(CO)3", "note": "With shared crowding, 523 K. The precursor's carbon has no sink in the model's main runs, so any that stays shuts the face, and limits the growth by assumption. A lack of deposition by the precursor alone, or a window's upper end, is therefore no sign that it's stable. In the other limit, if its carbon can also become graphite with no barrier, which may be too easy, the precursor alone first goes on depositing at 275 °C in rev-vdW-DF2. Only bare C atoms and chains become graphite, so any other fragments can jam the face, and delay that by over 100 K.", "rev-vdW-DF2": 548.0, "r²SCAN+rVV10": 548.0, "RPBE": 473.0}, {"member": "RuCp2", "note": "No temperature can be given in RPBE. The precursor's carbon has no sink in the model's main runs, so any that stays shuts the face, and limits the growth by assumption. A lack of deposition by the precursor alone, or a window's upper end, is therefore no sign that it's stable. In the other limit, if its carbon can also become graphite with no barrier, which may be too easy, the precursor alone first goes on depositing at 325 °C in rev-vdW-DF2. Only bare C atoms and chains become graphite, so any other fragments can jam the face, and delay that by over 100 K.", "rev-vdW-DF2": 598.0, "r²SCAN+rVV10": 623.0, "optB88-vdW": 598.0}]}, {"quantity": "the width of the film's window of self-limited growth up to 400 °C, in K (25 for each temperature in it)", "methods_and_checks": ["Our own mean-field simulations of thermal ALD on one face of the film, every 25 °C from 50 to 650 °C, with rate constants from plane-wave DFT: rev-vdW-DF2's structures and vibrations, and each functional's single points. Doses are 10 Pa of the precursor for 2 s and 100 Pa of each co-reactant for 10 s. optB88-vdW is close kin to rev-vdW-DF2, and RPBE has no dispersion, which can give a molecule a false barrier to landing. The model has only the film's own surface and buries free carbon only where a quantity says so, so it can miss the decomposition that ends a real window. It assumes that by-products never return, so that an uphill cycle can run, that a dose of Si or B limits itself, and that just one layer of a compound film can react in a cycle, and mixes freely. It also assumes that H and a co-reactant's own species don't crowd the precursor's, though in DFT's layers they do. Many windows rest on that, so a note gives rev-vdW-DF2's value with shared crowding where it differs. Each cycle has its own list of steps, whose choice can change a carbon-bearing precursor's growth hundreds of times, and decide whether there is any. A full layer can jam, since a step's products need their whole size in it, which can give a false lack of growth. Growth can be very sensitive to those sizes: making one residue 7% smaller cut one cycle's a hundredfold, and giving fragments that differ only in H their own sizes, in place of one, moved some onsets by over 200 K, in several functionals alike. Growth counts as the film's where it's near its composition, the precursor doesn't go on depositing with its residues, and no one foreign solid stays favoured, with over one atom a nm² of its foreign elements on the face, through all the doses (in unlimited growth, the precursor's) of the last cycle, or of most of the last ones where they swing. One usually is after some dose, so a real film may be impure. Growth doesn't count as self-limited where a longer dose of the precursor, or of a co-reactant with Al or Zn, was found to raise the deposit steeply, to several layers. All four functionals put every checked deposition from a halide, a carbonyl or RuO4 too far uphill, by about half of its enthalpy's mean size, so a lack of growth, or etching, may be false even where they agree. This model missed our pass mark against published processes (70% of each outcome right, and temperatures within 50 K, better than guessing their median and 75% in order). So did an earlier version, whose cases guided its changes. It ran at its own doses, on flat faces, and is fitted to no case, but wasn't built blind to any. Growth counted, self-limited or not, at any temperature that the paper tried, unless one foreign solid stayed favoured. The figures are rev-vdW-DF2's. Its new cases are too few for a pass. Of 6 processes that grew the metal, it grew it in 3, but all of those are just old cases with one more dose. In 6 that grew an oxide or a nitride, it grew no metal, but nothing else either. For 7 precursors, its temperatures of decomposition were a mean 219 K from the published ones (42% of the absolute temperature; +162 K with its sign), or 120 K (23%; +40 K) if their carbon can become graphite, against 85 K for guessing their median. Many of the published ones are only upper bounds, and one is disputed. On the old cases, which are no test of the changes, it grew the metal in 19 of the 24 that did (RPBE in 4, and rev-vdW-DF2 in 2 if every adsorbate crowds every other), and wrongly in 3 of the 11 that didn't. It was off by 78 K (16%; +58 K) in 18 lowest reported temperatures of growth, against 47 K for guessing, and by 267 K (50%; +255 K) in 8 of decomposition, or 126 K (24%; +37 K) with graphite, against 86 K. Temperatures outside 50 to 650 °C count as those ends, and without graphite 9 of the 15 precursors didn't decompose below 650 °C. Most of the processes that grew the metal burn the ligands of Ru, Rh or Ir, and none confirms the model's growth from a chloride, or of a silicide or an aluminide. The model also missed our pass mark on published processes for Co, Cu, Ni, Pt, W and four nitrides, with no silicide or aluminide among them. They were listed beforehand, but the model was then changed after runs on closely related cycles, and a few weren't calculated. In rev-vdW-DF2 it grew the metal in 13 of 15 that did (7 if every adsorbate crowds every other, and 4 in RPBE), though two of those were only a Cu precursor's own decomposition. The count stayed at 13 until more of nitrogen's steps were added, which made it 14, but that came after these results had been seen, so the gain is no test. It grew the metal in just 2 of 12 more that had been set aside as poorer tests. It grew a conducting nitride in 2 of 10 that did, and only from 450 °C. Of 28 that gave an oxide, another nitride or nothing, it wrongly grew the conductor in 11 (4 with that crowding), and nothing in 14. With O₂ or O₃ as the only co-reactant, all 12 processes of Co, Cu, Ni and W really gave oxides, but it gave the metal in 7. It was off by a mean 122 K (23% of the absolute temperature; +89 K with its sign) in 11 lowest reported temperatures of growth, most of all on the nitrides, against 79 K for guessing their median. In 11 temperatures of decomposition, many only bounds and none on Cu or Ni, it was off by 264 K (51%; +264 K), or 135 K (26%; +84 K) with graphite, against 66 K. Those figures count as 650 °C the 2 that didn't grow below that, and the 7 that didn't decompose (1 with graphite)."], "members": [{"member": "Ru(C2H5)Cp(CO)2", "note": "The precursor's carbon has no sink in the model's main runs, so any that stays shuts the face, and limits the growth by assumption. A lack of deposition by the precursor alone, or a window's upper end, is therefore no sign that it's stable. In the other limit, if its carbon can also become graphite with no barrier, which may be too easy, the precursor alone first goes on depositing at 325 °C in rev-vdW-DF2. Only bare C atoms and chains become graphite, so any other fragments can jam the face, and delay that by over 100 K.", "rev-vdW-DF2": 0.0, "r²SCAN+rVV10": 0.0, "optB88-vdW": 0.0, "RPBE": 0.0}, {"member": "Ru(C6H6)(chd)", "note": "The precursor's carbon has no sink in the model's main runs, so any that stays shuts the face, and limits the growth by assumption. A lack of deposition by the precursor alone, or a window's upper end, is therefore no sign that it's stable. In the other limit, if its carbon can also become graphite with no barrier, which may be too easy, the precursor alone first goes on depositing at 325 °C in rev-vdW-DF2. Only bare C atoms and chains become graphite, so any other fragments can jam the face, and delay that by over 100 K.", "rev-vdW-DF2": 0.0, "r²SCAN+rVV10": 0.0, "optB88-vdW": 0.0, "RPBE": 0.0}, {"member": "Ru(CH2CHCHCH2)(PhEt)", "note": "As the precursor lands, a ligand already lets go of much of its hold on the metal, so its binding includes that, and its first barriers aren't those of the whole molecule. Whether a search finds such a form is partly chance, and can make similar precursors' binding differ by over 2 eV. The precursor's carbon has no sink in the model's main runs, so any that stays shuts the face, and limits the growth by assumption. A lack of deposition by the precursor alone, or a window's upper end, is therefore no sign that it's stable. In the other limit, if its carbon can also become graphite with no barrier, which may be too easy, the precursor alone first goes on depositing at 400 °C in rev-vdW-DF2. Only bare C atoms and chains become graphite, so any other fragments can jam the face, and delay that by over 100 K. ", "rev-vdW-DF2": 0.0, "r²SCAN+rVV10": 0.0, "optB88-vdW": 0.0, "RPBE": 0.0}, {"member": "Ru(EtCp)(dmpd)", "note": "The precursor's carbon has no sink in the model's main runs, so any that stays shuts the face, and limits the growth by assumption. A lack of deposition by the precursor alone, or a window's upper end, is therefore no sign that it's stable. In the other limit, if its carbon can also become graphite with no barrier, which may be too easy, the precursor alone first goes on depositing at 300 °C in rev-vdW-DF2. Only bare C atoms and chains become graphite, so any other fragments can jam the face, and delay that by over 100 K.", "rev-vdW-DF2": 0.0, "r²SCAN+rVV10": 0.0, "optB88-vdW": 0.0, "RPBE": 0.0}, {"member": "Ru(EtCp)2", "note": "The precursor's carbon has no sink in the model's main runs, so any that stays shuts the face, and limits the growth by assumption. A lack of deposition by the precursor alone, or a window's upper end, is therefore no sign that it's stable. In the other limit, if its carbon can also become graphite with no barrier, which may be too easy, the precursor alone first goes on depositing at 325 °C in rev-vdW-DF2. Only bare C atoms and chains become graphite, so any other fragments can jam the face, and delay that by over 100 K.", "rev-vdW-DF2": 0.0, "r²SCAN+rVV10": 0.0, "optB88-vdW": 0.0, "RPBE": 0.0}, {"member": "Ru(Me-amd)2(CO)2", "note": "As the precursor lands, a ligand already lets go of much of its hold on the metal, so its binding includes that, and its first barriers aren't those of the whole molecule. Whether a search finds such a form is partly chance, and can make similar precursors' binding differ by over 2 eV. The precursor's carbon has no sink in the model's main runs, so any that stays shuts the face, and limits the growth by assumption. A lack of deposition by the precursor alone, or a window's upper end, is therefore no sign that it's stable. In the other limit, if its carbon can also become graphite with no barrier, which may be too easy, the precursor alone first goes on depositing at 125 °C in rev-vdW-DF2. Only bare C atoms and chains become graphite, so any other fragments can jam the face, and delay that by over 100 K.", "rev-vdW-DF2": 0.0, "r²SCAN+rVV10": 0.0, "optB88-vdW": 0.0, "RPBE": 0.0}, {"member": "Ru(PhEt)(chd)", "note": "The precursor's carbon has no sink in the model's main runs, so any that stays shuts the face, and limits the growth by assumption. A lack of deposition by the precursor alone, or a window's upper end, is therefore no sign that it's stable. In the other limit, if its carbon can also become graphite with no barrier, which may be too easy, the precursor alone first goes on depositing at 350 °C in rev-vdW-DF2. Only bare C atoms and chains become graphite, so any other fragments can jam the face, and delay that by over 100 K.", "rev-vdW-DF2": 0.0, "r²SCAN+rVV10": 0.0, "optB88-vdW": 0.0, "RPBE": 0.0}, {"member": "Ru(acac)2(CO)2", "note": "As the precursor lands, a ligand already lets go of much of its hold on the metal, so its binding includes that, and its first barriers aren't those of the whole molecule. Whether a search finds such a form is partly chance, and can make similar precursors' binding differ by over 2 eV. The precursor's carbon has no sink in the model's main runs, so any that stays shuts the face, and limits the growth by assumption. A lack of deposition by the precursor alone, or a window's upper end, is therefore no sign that it's stable. In the other limit, if its carbon can also become graphite with no barrier, which may be too easy, the precursor alone first goes on depositing at 150 °C in rev-vdW-DF2. Only bare C atoms and chains become graphite, so any other fragments can jam the face, and delay that by over 100 K.", "rev-vdW-DF2": 0.0, "r²SCAN+rVV10": 0.0, "optB88-vdW": 0.0, "RPBE": 0.0}, {"member": "Ru(acac)3", "note": "As the precursor lands, a ligand already lets go of much of its hold on the metal, so its binding includes that, and its first barriers aren't those of the whole molecule. Whether a search finds such a form is partly chance, and can make similar precursors' binding differ by over 2 eV. The precursor's carbon has no sink in the model's main runs, so any that stays shuts the face, and limits the growth by assumption. A lack of deposition by the precursor alone, or a window's upper end, is therefore no sign that it's stable. In the other limit, if its carbon can also become graphite with no barrier, which may be too easy, the precursor alone first goes on depositing at 175 °C in rev-vdW-DF2. Only bare C atoms and chains become graphite, so any other fragments can jam the face, and delay that by over 100 K.", "rev-vdW-DF2": 0.0, "r²SCAN+rVV10": 0.0, "optB88-vdW": 0.0, "RPBE": 0.0}, {"member": "Ru(chd)(CO)3", "note": "At 500 °C in optB88-vdW the deposit rises in step with the precursor's dose, though the precursor alone deposits almost nothing. That run has only the shared steps, and may crowd the precursor's own O, N or Si differently, so either result may be false. As the precursor lands, a ligand already lets go of much of its hold on the metal, so its binding includes that, and its first barriers aren't those of the whole molecule. Whether a search finds such a form is partly chance, and can make similar precursors' binding differ by over 2 eV. The precursor's carbon has no sink in the model's main runs, so any that stays shuts the face, and limits the growth by assumption. A lack of deposition by the precursor alone, or a window's upper end, is therefore no sign that it's stable. In the other limit, if its carbon can also become graphite with no barrier, which may be too easy, the precursor alone first goes on depositing at 75 °C in rev-vdW-DF2. Only bare C atoms and chains become graphite, so any other fragments can jam the face, and delay that by over 100 K. Growth counts as self-limited at 500 °C in rev-vdW-DF2; 400 °C in optB88-vdW, though it's unlimited at a lower temperature. Only thresholds tell the two apart, so it may still rise in step with the dose. ", "rev-vdW-DF2": 0.0, "r²SCAN+rVV10": 0.0, "optB88-vdW": 0.0, "RPBE": 0.0}, {"member": "Ru(cymene)(chd)", "note": "The precursor's carbon has no sink in the model's main runs, so any that stays shuts the face, and limits the growth by assumption. A lack of deposition by the precursor alone, or a window's upper end, is therefore no sign that it's stable. In the other limit, if its carbon can also become graphite with no barrier, which may be too easy, the precursor alone first goes on depositing at 300 °C in rev-vdW-DF2. Only bare C atoms and chains become graphite, so any other fragments can jam the face, and delay that by over 100 K.", "rev-vdW-DF2": 0.0, "r²SCAN+rVV10": 0.0, "optB88-vdW": 0.0, "RPBE": 0.0}, {"member": "Ru(dmbd)(CO)3", "note": "As the precursor lands, a ligand already lets go of much of its hold on the metal, so its binding includes that, and its first barriers aren't those of the whole molecule. Whether a search finds such a form is partly chance, and can make similar precursors' binding differ by over 2 eV. The precursor's carbon has no sink in the model's main runs, so any that stays shuts the face, and limits the growth by assumption. A lack of deposition by the precursor alone, or a window's upper end, is therefore no sign that it's stable. In the other limit, if its carbon can also become graphite with no barrier, which may be too easy, the precursor alone first goes on depositing at 275 °C in rev-vdW-DF2. Only bare C atoms and chains become graphite, so any other fragments can jam the face, and delay that by over 100 K.", "rev-vdW-DF2": 0.0, "r²SCAN+rVV10": 0.0, "optB88-vdW": 0.0, "RPBE": 0.0}, {"member": "Ru(dmpd)2", "note": "The precursor's carbon has no sink in the model's main runs, so any that stays shuts the face, and limits the growth by assumption. A lack of deposition by the precursor alone, or a window's upper end, is therefore no sign that it's stable. In the other limit, if its carbon can also become graphite with no barrier, which may be too easy, the precursor alone first goes on depositing at 125 °C in rev-vdW-DF2. Only bare C atoms and chains become graphite, so any other fragments can jam the face, and delay that by over 100 K.", "rev-vdW-DF2": 0.0, "r²SCAN+rVV10": 0.0, "optB88-vdW": 0.0, "RPBE": 0.0}, {"member": "Ru(tmm)(CO)3", "note": "The precursor's carbon has no sink in the model's main runs, so any that stays shuts the face, and limits the growth by assumption. A lack of deposition by the precursor alone, or a window's upper end, is therefore no sign that it's stable. In the other limit, if its carbon can also become graphite with no barrier, which may be too easy, the precursor alone first goes on depositing at 275 °C in rev-vdW-DF2. Only bare C atoms and chains become graphite, so any other fragments can jam the face, and delay that by over 100 K.", "rev-vdW-DF2": 0.0, "r²SCAN+rVV10": 0.0, "optB88-vdW": 0.0, "RPBE": 0.0}, {"member": "RuCp2", "note": "The precursor's carbon has no sink in the model's main runs, so any that stays shuts the face, and limits the growth by assumption. A lack of deposition by the precursor alone, or a window's upper end, is therefore no sign that it's stable. In the other limit, if its carbon can also become graphite with no barrier, which may be too easy, the precursor alone first goes on depositing at 325 °C in rev-vdW-DF2. Only bare C atoms and chains become graphite, so any other fragments can jam the face, and delay that by over 100 K.", "rev-vdW-DF2": 0.0, "r²SCAN+rVV10": 0.0, "optB88-vdW": 0.0, "RPBE": 0.0}, {"member": "RuO4", "note": "RuO3 leaves as fast as its vapour pressure in the model allows at 425 to 650 °C in rev-vdW-DF2; 625 to 650 °C in r²SCAN+rVV10; 450 to 650 °C in optB88-vdW. That rate is an upper bound, and the pressure can be several powers of ten off, so any etching, onset or end of growth there is unsure. Up to 400 °C the film is etched as RuO3 in only some functionals (300 to 400 °C in RPBE), so that may be their error. At 300 °C that gas's vapour pressure is about 1e-9 Pa in rev-vdW-DF2, 1e-15 Pa in r²SCAN+rVV10, 1e-10 Pa in optB88-vdW and 1e3 Pa in RPBE. In rev-vdW-DF2 at 50 to 425 °C the cycles leave over 1.5 units of adsorbed oxide on each nm². It's crowded by its footprint, a rough rule on which the growth can depend strongly.", "rev-vdW-DF2": 0.0, "r²SCAN+rVV10": 0.0, "optB88-vdW": 0.0, "RPBE": 0.0}], "agreement": {"margin": 25.0, "all methods but RPBE": {"on_each_member's_sign": {"agree": 0, "disagree": 0, "too_close_to_tell": 16}, "on_each_pair's_order": {"agree": 0, "disagree": 0, "too_close_to_tell": 120}}, "all methods": {"on_each_member's_sign": {"agree": 0, "disagree": 0, "too_close_to_tell": 16}, "on_each_pair's_order": {"agree": 0, "disagree": 0, "too_close_to_tell": 120}}, "r²SCAN+rVV10 against rev-vdW-DF2": {"on_each_member's_sign": {"agree": 0, "disagree": 0, "too_close_to_tell": 16}, "on_each_pair's_order": {"agree": 0, "disagree": 0, "too_close_to_tell": 120}, "mean_difference": 0.0, "mean_absolute_difference_as_percent_of_the_mean_size": null, "mean_absolute_difference_in_changes_between_members_as_percent_of_their_mean_size": null}, "optB88-vdW against rev-vdW-DF2": {"on_each_member's_sign": {"agree": 0, "disagree": 0, "too_close_to_tell": 16}, "on_each_pair's_order": {"agree": 0, "disagree": 0, "too_close_to_tell": 120}, "mean_difference": 0.0, "mean_absolute_difference_as_percent_of_the_mean_size": null, "mean_absolute_difference_in_changes_between_members_as_percent_of_their_mean_size": null}, "RPBE against rev-vdW-DF2": {"on_each_member's_sign": {"agree": 0, "disagree": 0, "too_close_to_tell": 16}, "on_each_pair's_order": {"agree": 0, "disagree": 0, "too_close_to_tell": 120}, "mean_difference": 0.0, "mean_absolute_difference_as_percent_of_the_mean_size": null, "mean_absolute_difference_in_changes_between_members_as_percent_of_their_mean_size": null}}}]}